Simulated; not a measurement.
{"material": "amorphous La₅₈Si₃₇Ti₅ oxynitride with 17% N", "family": "silicate, aluminate and oxynitride glasses", "design": {"Al": 0, "Mg": 0, "Sr": 0, "La": 58, "Y": 0, "Sc": 0, "Ta": 0, "Ti": 5, "nitrogen": 17}, "nominal_atomic_percent": {"La": 22.52, "Si": 14.36, "Ti": 1.94, "O": 50.78, "N": 10.4}, "method": "One small cell of this glass, which a learned potential quenched from the melt. r²SCAN in the DFT code relaxed the atoms without spin, in a cell whose volume the potential had set, and HSE06 was run on the result. A gap lies between a cell's highest filled and lowest empty levels at Γ, so tail and defect states count. The formation energy is from the elements' crystals and O₂ and N₂ molecules, with no correction. The quench is many orders of magnitude faster than any real melt's, and the glass has no hydrogen or pores, so a deposited film may be denser or lighter. This composition may crystallise, unmix or lose nitrogen when it is really melted.", "check_against_measurements": "None of these values has been checked against measurements.", "atoms_in_the_cell": {"La": 17, "N": 9, "O": 40, "Si": 12, "Ti": 2}, "shows_crystalline_order": false, "formation_energy_ev_per_atom": -3.052, "r2scan_gap_ev": 3.054, "hse06_gap_ev": 4.198, "relaxation": {"converged": true, "steps": 6, "energy_change_ev": -0.161, "largest_force_left_ev_per_angstrom": 0.049}, "structure_from_the_learned_potential": {"cubic_cell_side_angstrom": 10.588, "positions_angstrom": {"La": [[2.769, 1.896, 8.826], [2.271, 4.958, 6.023], [8.144, 1.783, 3.154], [8.919, 1.018, 7.449], [1.505, 0.881, 5.078], [5.03, 8.331, 3.13], [6.417, 9.595, 10.568], [1.034, 6.231, 2.607], [3.127, 7.824, 8.644], [7.715, 5.861, 2.707], [10.027, 7.804, 6.051], [9.714, 7.826, 10.232], [5.133, 2.417, 6.001], [3.958, 5.331, 0.877], [2.151, 10.047, 1.539], [6.936, 2.775, 9.906], [6.179, 6.95, 6.654]], "N": [[7.683, 5.084, 10.343], [1.143, 1.754, 0.344], [4.917, 3.005, 8.722], [2.659, 4.529, 8.67], [5.151, 5.933, 9.177], [9.213, 3.136, 0.924], [10.22, 4.857, 9.206], [1.642, 9.206, 6.661], [5.87, 9.421, 5.921]], "O": [[9.762, 5.823, 1.169], [0.373, 8.538, 1.612], [8.232, 3.392, 7.876], [9.103, 1.107, 9.8], [10.238, 4.318, 6.486], [0.681, 4.414, 4.213], [2.82, 2.683, 6.035], [8.522, 6.092, 7.218], [4.206, 0.561, 7.27], [6.668, 0.335, 8.302], [1.992, 9.816, 9.35], [10.519, 9.822, 4.09], [5.114, 8.907, 8.469], [8.578, 4.112, 4.167], [2.092, 4.094, 1.709], [1.886, 1.54, 2.9], [7.584, 9.89, 3.637], [6.335, 6.747, 4.289], [4.358, 9.409, 1.107], [9.622, 0.638, 1.791], [7.358, 7.64, 9.422], [8.294, 8.719, 1.227], [3.763, 7.301, 6.351], [1.421, 7.025, 4.862], [0.793, 0.932, 7.634], [10.007, 2.116, 5.015], [3.679, 2.05, 1.182], [5.629, 3.79, 1.525], [1.129, 6.476, 7.721], [3.364, 6.786, 2.485], [5.302, 2.104, 3.545], [6.283, 1.294, 1.217], [1.672, 6.496, 10.285], [3.027, 9.478, 3.987], [10.147, 9.222, 8.336], [4.731, 4.796, 6.731], [9.336, 7.394, 3.598], [8.517, 9.551, 6.151], [7.284, 1.165, 5.456], [6.012, 6.834, 1.0]], "Si": [[0.994, 9.937, 8.046], [7.269, 10.097, 5.247], [5.472, 10.135, 7.438], [1.265, 5.477, 9.039], [9.982, 3.748, 4.927], [9.201, 4.697, 7.745], [9.987, 1.654, 0.501], [4.43, 4.572, 8.37], [6.599, 6.342, 10.083], [2.055, 2.485, 1.587], [5.156, 2.271, 1.949], [9.285, 4.626, 0.132]], "Ti": [[9.467, 9.096, 2.79], [2.595, 8.332, 5.382]]}}, "structure_relaxed_by_dft": {"cubic_cell_side_angstrom": 10.588, "positions_angstrom": {"La": [[2.77, 1.984, 8.791], [2.284, 4.989, 6.035], [8.156, 1.738, 3.178], [8.92, 1.003, 7.452], [1.551, 0.899, 5.07], [5.035, 8.331, 3.12], [6.408, 9.625, 10.567], [1.016, 6.214, 2.605], [3.118, 7.815, 8.633], [7.69, 5.798, 2.687], [10.046, 7.802, 6.048], [9.662, 7.809, 10.221], [5.162, 2.458, 6.032], [3.958, 5.31, 0.893], [2.132, 10.062, 1.524], [6.962, 2.779, 9.927], [6.194, 6.956, 6.648]], "N": [[7.682, 5.105, 10.34], [1.141, 1.773, 0.339], [4.925, 3.019, 8.705], [2.668, 4.575, 8.634], [5.135, 5.949, 9.178], [9.175, 3.128, 0.907], [10.218, 4.852, 9.212], [1.693, 9.204, 6.684], [5.855, 9.408, 5.913]], "O": [[9.769, 5.814, 1.17], [0.362, 8.503, 1.615], [8.242, 3.383, 7.866], [9.12, 1.096, 9.806], [10.263, 4.301, 6.491], [0.708, 4.393, 4.222], [2.831, 2.703, 6.08], [8.53, 6.079, 7.217], [4.213, 0.599, 7.226], [6.652, 0.362, 8.279], [1.949, 9.803, 9.378], [10.511, 9.795, 4.086], [5.076, 8.951, 8.471], [8.605, 4.086, 4.178], [2.071, 4.106, 1.716], [1.912, 1.563, 2.897], [7.564, 9.854, 3.645], [6.34, 6.734, 4.289], [4.357, 9.412, 1.1], [9.652, 0.624, 1.796], [7.313, 7.658, 9.409], [8.279, 8.722, 1.215], [3.744, 7.277, 6.306], [1.405, 7.048, 4.858], [0.806, 0.927, 7.61], [10.026, 2.1, 5.036], [3.698, 2.105, 1.168], [5.678, 3.803, 1.591], [1.098, 6.493, 7.729], [3.368, 6.746, 2.535], [5.26, 2.095, 3.568], [6.272, 1.294, 1.24], [1.675, 6.471, 10.298], [3.023, 9.471, 3.956], [10.14, 9.241, 8.299], [4.739, 4.814, 6.723], [9.342, 7.368, 3.6], [8.5, 9.513, 6.151], [7.293, 1.136, 5.467], [5.994, 6.828, 1.006]], "Si": [[0.99, 9.953, 8.058], [7.26, 10.075, 5.248], [5.458, 10.149, 7.421], [1.255, 5.487, 9.039], [10.008, 3.728, 4.933], [9.209, 4.686, 7.736], [9.987, 1.654, 0.517], [4.439, 4.588, 8.365], [6.578, 6.353, 10.079], [2.066, 2.5, 1.579], [5.169, 2.287, 1.974], [9.278, 4.627, 0.133]], "Ti": [[9.488, 9.052, 2.791], [2.597, 8.332, 5.357]]}}, "run_times": ["a learned potential's quench at 7 K/ps in LAMMPS, 4 melts to a run, 4 runs (397 to 402 atoms): 2,369 to 2,447 s each on 4 vCPUs (Intel Xeon).", "a learned potential's quench of 6 small cells in LAMMPS (80 atoms): 295 s on 4 vCPUs (AMD EPYC).", "r²SCAN relaxation, 6 runs (80 to 82 atoms): 41 to 102 s each on 16 vCPUs (AMD EPYC, Intel Xeon).", "r²SCAN single point, 6 runs (80 to 82 atoms): 7 to 17 s each on 16 vCPUs (AMD EPYC, Intel Xeon).", "HSE06 single point, 6 runs (80 to 82 atoms): 15 to 29 s each on 16 vCPUs (AMD EPYC, Intel Xeon)."]}